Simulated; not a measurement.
{"property": "how strain changes a point defect's energies", "host": "4H-SiC", "formula": "SiC", "defect": "Al on a site of Si paired with B on a site of Si", "symbol": "Al_Si–B_Si", "method": "Plane-wave PAW DFT, in a supercell of 400 sites with one k-point at Γ, Gaussian smearing of 0.01 eV and no symmetry, at 0 K and without vibrations, dispersion or spin–orbit coupling. Each charge starts from its own lowest site, structure and spin, which a search of many sites, rebonded shapes and random moves had found in r²SCAN and HSE06, without strain and with an older build. HSE06 relaxed the atoms to 0.005 eV/Å without strain, and to 0.01 at each strain of the series. DD-r²SCAN and r²SCAN each moved the atoms again, without strain. Each method has its own lattice and elastic constants, and its cutoff's middle is 390 eV in HSE06, 450 eV in DD-r²SCAN and 450 eV in r²SCAN. DD-r²SCAN is a dielectric-dependent global hybrid on r²SCAN, whose 15.1% of exact exchange is the inverse of r²SCAN's optical permittivity. G₀W₀ gives only the slope of the host's gap, on r²SCAN's orbitals and lattice and among 6×6×2 k-points. Each relaxed cell was searched for lower electronic states, with an open shell's net spin held. A strained one starts from the unstrained structure and magnetic order, so another form may come lower under strain. Dipoles come from the stress less the perfect supercell's, averaged over the defect's own symmetry. Charged formation energies have Kumagai and Oba's correction, with r²SCAN's static permittivity and its slope in the strain. Their dipoles take the band edge's own slope, in place of the program's estimated offset.", "known_error": "Against measurements, and as a share of their mean size, HSE06 missed the volumes of 12 dopants in Si, Ge, GaAs and diamond by 20% on average, the pressure shifts of 16 levels in Si, Ge, GaAs and InP by 19%, and the traceless dipoles of 6 defects in Si and diamond by 26%, with every clear sign right. Most of those levels' shifts are largely the band's own. No other host was checked, and so no oxide or nitride.", "definitions": "Strain and stress are positive in tension. The conventional cell's a lies along x and its b in the plane of x and y, and tensors are listed as xx, yy, zz, yz, xz and xy. The elastic dipole is minus the formation energy's slope in the strain, with the atoms' chemical potentials fixed. The relaxation volume is that energy's slope in the pressure, where 1 Å³ is 6.24 meV/GPa. It's the crystal's change of volume at a fixed number of sites. An atom's listed neighbours are only its nearest, and may leave out bonds that are over about a tenth longer. A charged defect's values depend on where its electrons go, and have the Fermi level tied to the valence band's top unless they name the conduction band. Where a strain splits either edge, dipoles and slopes take its mean, while the series takes the highest valence state and the lowest conduction one. Under biaxial strain the crystal is a film on the named plane with a free face, and under uniaxial stress a bar along the named direction with free sides, both by linear elasticity. Slopes are for the printed orientation under each equivalent plane or direction. The series takes at each sign the one that lowers the energy most, as if the defect could turn. Each charge is oriented and turned by itself, so the difference of two charges' printed slopes needn't be a level's. The values hold only for the printed form and its copies under the host's symmetry. Any form on an unlike site or along an unlike bond (basal instead of along c, or the reverse) wasn't strained, though it can lie close in energy and have slopes of the other sign.", "notes": ["At the charge -2: In the search this pair lay above its separated parts at every Fermi level, so it isn't bound, and would last only while they can't move.", "At a biaxial strain of -2% in HSE06, the charge 0 may have changed its form, as an atom moved 0.34 Å.", "At a biaxial strain of -2% in HSE06, the charge -1 may have changed its form, as an atom moved 0.39 Å, its spin moved and its energy is 118 meV lower than the stresses account for."], "host_crystal": {"space_group": "P6_3mc", "a_b_c_Å": {"HSE06": [3.073, 3.073, 10.056], "DD-r²SCAN": [3.069, 3.069, 10.048], "r²SCAN": [3.078, 3.078, 10.077]}, "volume_per_atom_Å3": {"HSE06": 10.28, "DD-r²SCAN": 10.25, "r²SCAN": 10.33}, "bulk_modulus_GPa": {"HSE06": 233, "DD-r²SCAN": 235, "r²SCAN": 227}, "elastic_constants_in_HSE06_GPa": {"C11": 528, "C12": 115, "C13": 58, "C33": 577, "C44": 171, "C66": 207}, "band_gap_eV": {"HSE06": 3.15, "DD-r²SCAN": 3.51, "r²SCAN": 2.61}, "gap_under_pressure_meV_per_GPa": {"HSE06": 2.4, "DD-r²SCAN": 3.0, "r²SCAN": 2.2, "G₀W₀": 4.4}, "dipole_to_add_per_unit_charge_for_the_conduction_band_in_HSE06_eV": [-2.6, -2.6, 6.7, 0.0, 0.0, 0.0]}, "states": [{"charge": 0, "net_spin_μB": 0, "structure_in_HSE06": {"point_group_within_0.1_Å": "m", "in_words": "One B has 3 C at 1.58 to 1.65 Å, and lies 0.43 Å from a site of Si, which in the perfect crystal has 4 neighbours at a mean 1.89 Å. One Al has 4 C at 1.97 to 2.05 Å, and lies on a site of Si, which in the perfect crystal has 4 neighbours at a mean 1.88 Å.", "nearest_atoms_Å": ["B 0.00 -1.08 -1.17", "Al 0.00 1.08 1.17", "C 0.00 -0.82 0.40", "C -1.43 -1.51 -1.88", "C 1.43 -1.51 -1.88", "C -1.62 2.04 0.58", "C 1.62 2.04 0.58", "C 0.00 1.09 3.16"]}, "Bader_charges_and_volumes_in_HSE06": "B +1.84 e and 3.3 Å³; Al +2.37 e and 4.2 Å³; the perfect host's C -2.87 e and 16.3 Å³; the perfect host's Si +2.87 e and 4.3 Å³", "elastic_dipole_eV": {"HSE06": [0.2, -0.1, -0.3, -0.6, 0.0, 0.0], "DD-r²SCAN": [0.4, -0.4, -0.2, -0.6, 0.0, 0.0], "r²SCAN": [0.6, -5.2, -0.2, 0.7, 0.0, 0.0]}, "relaxation_volume_Å3": {"HSE06": 0.0, "DD-r²SCAN": 0.0, "r²SCAN": -1.1}, "slopes_of_the_formation_energy": {"meV_per_%_of_biaxial_strain": {"(0 0 1)": {"HSE06": -2, "DD-r²SCAN": -1, "r²SCAN": 45}}, "meV_per_%_of_strain_under_uniaxial_stress": {"[1 0 0]": {"HSE06": -3, "DD-r²SCAN": -5, "r²SCAN": -16}, "[1 1 0], [0 1 0]": {"HSE06": 0, "DD-r²SCAN": 2, "r²SCAN": 35}}}}, {"charge": -1, "net_spin_μB": 1, "structure_in_HSE06": {"point_group_within_0.04_Å": "m", "in_words": "One B has 3 C at 1.59 to 1.66 Å, and lies 0.42 Å from a site of Si, which in the perfect crystal has 4 neighbours at a mean 1.89 Å. One Al has 4 C at 1.97 to 2.02 Å, and lies on a site of Si, which in the perfect crystal has 4 neighbours at a mean 1.88 Å. The largest moments, in μB, are 0.49 on C.", "nearest_atoms_Å": ["B 0.00 -1.06 -1.15", "Al 0.00 1.06 1.15", "C 0.00 -0.82 0.42", "C -1.42 -1.52 -1.86", "C 1.42 -1.52 -1.86", "C -1.62 2.04 0.58", "C 1.62 2.04 0.58", "C 0.00 1.09 3.16", "C 0.00 1.29 -1.96"]}, "Bader_charges_and_volumes_in_HSE06": "B +1.85 e and 3.2 Å³; Al +2.38 e and 4.2 Å³", "elastic_dipole_eV": {"HSE06": [-2.7, 2.6, 0.9, -2.4, 0.0, 0.0], "DD-r²SCAN": [-2.6, 3.4, 1.0, -2.7, 0.0, 0.0], "r²SCAN": [-2.9, 1.7, 0.7, -2.2, 0.0, 0.0]}, "relaxation_volume_Å3": {"HSE06": 0.2, "DD-r²SCAN": 0.4, "r²SCAN": -0.1}, "relaxation_volume_with_the_Fermi_level_at_the_conduction_band_Å3": {"HSE06": -0.2, "DD-r²SCAN": -0.1, "r²SCAN": -0.5}, "slopes_of_the_formation_energy": {"meV_per_%_of_biaxial_strain": {"(0 0 1)": {"HSE06": 3, "DD-r²SCAN": -5, "r²SCAN": 13}}, "meV_per_%_of_strain_under_uniaxial_stress": {"[1 0 0]": {"HSE06": 34, "DD-r²SCAN": 34, "r²SCAN": 33}, "[1 1 0], [0 1 0]": {"HSE06": -15, "DD-r²SCAN": -20, "r²SCAN": -8}}}}, {"charge": -2, "net_spin_μB": 0, "structure_in_HSE06": {"point_group_within_0.1_Å": "1", "in_words": "One Al has 4 C at 1.97 to 2.00 Å, and lies on a site of Si, which in the perfect crystal has 4 neighbours at a mean 1.89 Å. One B has 4 C at 1.71 to 1.79 Å, and lies on a site of Si, which in the perfect crystal has 4 neighbours at a mean 1.89 Å.", "nearest_atoms_Å": ["Al -1.51 -0.01 0.01", "B 1.51 0.01 -0.01", "C 0.15 0.85 -0.60", "C 2.96 0.82 -0.58", "C 1.50 -1.67 -0.58", "C 1.50 -0.01 1.78", "C -1.57 -1.87 -0.65", "C -1.57 -0.01 1.99", "C -3.16 0.91 -0.64"]}, "Bader_charges_and_volumes_in_HSE06": "Al +2.37 e and 4.1 Å³; B +1.75 e and 3.3 Å³", "elastic_dipole_eV": {"HSE06": [-5.5, -6.3, 2.1, 0.2, -0.2, 0.3], "DD-r²SCAN": [-5.4, -6.1, 2.5, 0.2, -0.2, 0.3], "r²SCAN": [-5.7, -6.3, 2.3, 0.2, -0.2, 0.3]}, "relaxation_volume_Å3": {"HSE06": -2.2, "DD-r²SCAN": -2.0, "r²SCAN": -2.3}, "relaxation_volume_with_the_Fermi_level_at_the_conduction_band_Å3": {"HSE06": -3.0, "DD-r²SCAN": -3.0, "r²SCAN": -3.0}, "slopes_of_the_formation_energy": {"meV_per_%_of_biaxial_strain": {"(0 0 1)": {"HSE06": 122, "DD-r²SCAN": 119, "r²SCAN": 125}}, "meV_per_%_of_strain_under_uniaxial_stress": {"[1 0 0]": {"HSE06": 44, "DD-r²SCAN": 43, "r²SCAN": 46}, "[1 1 0]": {"HSE06": 48, "DD-r²SCAN": 46, "r²SCAN": 49}, "[0 1 0]": {"HSE06": 53, "DD-r²SCAN": 53, "r²SCAN": 55}}}}], "levels": [{"transition": "(0/-1)", "above_the_valence_band_eV": {"HSE06": 0.45, "DD-r²SCAN": 0.5, "r²SCAN": 0.29}, "growth_of_its_distance_from_the_valence_band_meV_per_GPa": {"HSE06": 1, "DD-r²SCAN": 3, "r²SCAN": 6}, "growth_of_its_distance_from_the_conduction_band_meV_per_GPa": {"HSE06": 1, "DD-r²SCAN": 0, "r²SCAN": -4}}, {"transition": "(-1/-2)", "notes": ["These charges' lowest forms are different centres, on unlike sites, along unlike axes or with their parts exchanged. So this level and its shifts hold only if the defect can move from one to the other."], "above_the_valence_band_eV": {"HSE06": 1.02, "DD-r²SCAN": 1.24, "r²SCAN": 0.76}, "growth_of_its_distance_from_the_valence_band_meV_per_GPa": {"HSE06": -15, "DD-r²SCAN": -15, "r²SCAN": -13}, "growth_of_its_distance_from_the_conduction_band_meV_per_GPa": {"HSE06": 17, "DD-r²SCAN": 18, "r²SCAN": 16}}], "agreement_of_the_methods": "Each of the defect's volumes and slopes has 3 methods. Of the 16 that aren't close to zero, they differ on the sign of 2 (the biaxial slope for the charge 0 on (0 0 1) and the biaxial slope for the charge -1 on (0 0 1)), and their range is a median 12% of the largest size. They agree on the order of the charges' volumes.", "series_in_HSE06": {"hydrostatic_pressure": {"volume_change_%": [-1.5, 0.0, 1.5], "pressure_GPa": [3.6, 0.0, -3.38], "band_gap_eV": [3.154, 3.146, 3.137], "charge_0": {"change_in_formation_energy_meV": [-6, 0, -3], "mean_distance_from_B_to_its_3_nearest_C_Å": [1.622, 1.628, 1.634], "mean_distance_from_Al_to_its_4_nearest_C_Å": [1.984, 1.996, 2.008]}, "charge_-1": {"change_in_formation_energy_meV": [-1, 0, -7], "mean_distance_from_B_to_its_3_nearest_C_Å": [1.63, 1.634, 1.64], "mean_distance_from_Al_to_its_4_nearest_C_Å": [1.982, 1.994, 2.006]}, "charge_-2": {"change_in_formation_energy_meV": [-52, 0, 45], "mean_distance_from_Al_to_its_4_nearest_C_Å": [1.971, 1.981, 1.992], "mean_distance_from_B_to_its_4_nearest_C_Å": [1.746, 1.757, 1.768]}, "(0/-1)_above_the_valence_band_eV": [0.454, 0.449, 0.445], "(-1/-2)_between_different_centres_above_the_valence_band_eV": [0.965, 1.016, 1.069]}, "biaxial_strain_on_(0 0 1)": {"strain_%": [-2.0, -1.0, 0.0, 1.0, 2.0], "stress_GPa": [-13.71, -6.58, 0.0, 6.06, 11.62], "volume_change_per_unit_strain": 1.8, "band_gap_eV": [2.986, 3.073, 3.146, 3.145, 3.042], "rise_of_the_valence_top_beyond_its_mean_slope_meV": [14, 3, 0, 62, 158], "charge_0": {"change_in_formation_energy_meV": [-124, -21, 0, -20, -74], "mean_distance_from_B_to_its_3_nearest_C_Å": [1.667, 1.625, 1.628, 1.633, 1.639], "mean_distance_from_Al_to_its_4_nearest_C_Å": [1.972, 1.982, 1.996, 2.011, 2.026]}, "charge_-1": {"change_in_formation_energy_meV": [-258, -25, 0, -73, -207], "mean_distance_from_B_to_its_3_nearest_C_Å": [1.708, 1.633, 1.634, 1.639, 1.645], "mean_distance_from_Al_to_its_4_nearest_C_Å": [1.968, 1.978, 1.994, 2.009, 2.025]}, "charge_-2": {"change_in_formation_energy_meV": [-303, -137, 0, -9, -98], "mean_distance_from_Al_to_its_4_nearest_C_Å": [1.955, 1.968, 1.981, 1.995, 2.008], "mean_distance_from_B_to_its_4_nearest_C_Å": [1.733, 1.745, 1.757, 1.77, 1.783]}, "(0/-1)_above_the_valence_band_eV": [0.315, 0.445, 0.449, 0.396, 0.316], "(-1/-2)_between_different_centres_above_the_valence_band_eV": [0.971, 0.904, 1.016, 1.08, 1.125]}, "uniaxial_stress_along_[1 0 0]_unless_another_is_named": {"strain_%": [-1.0, 0.0, 1.0], "stress_GPa": [-5.12, 0.0, 4.87], "volume_change_per_unit_strain": 0.71, "band_gap_eV": [3.04, 3.146, 3.068], "rise_of_the_valence_top_beyond_its_mean_slope_meV": [55, 0, 50], "charge_0": {"direction": ["[1 1 0]", null, "[1 0 0]"], "change_in_formation_energy_meV": [-20, 0, -4], "mean_distance_from_B_to_its_3_nearest_C_Å": [1.63, 1.628, 1.635], "mean_distance_from_Al_to_its_4_nearest_C_Å": [1.99, 1.996, 2.001]}, "charge_-1": {"direction": ["[1 0 0]", null, "[1 1 0]"], "change_in_formation_energy_meV": [-90, 0, -73], "mean_distance_from_B_to_its_3_nearest_C_Å": [1.627, 1.634, 1.634], "mean_distance_from_Al_to_its_4_nearest_C_Å": [1.989, 1.994, 2.001]}, "charge_-2": {"direction": ["[0 1 0]", null, "[1 0 0]"], "change_in_formation_energy_meV": [-166, 0, -58], "mean_distance_from_Al_to_its_4_nearest_C_Å": [1.976, 1.981, 1.987], "mean_distance_from_B_to_its_4_nearest_C_Å": [1.752, 1.757, 1.762]}, "(0/-1)_above_the_valence_band_eV": [0.38, 0.449, 0.38], "(-1/-2)_between_different_centres_above_the_valence_band_eV": [0.94, 1.016, 1.032]}}, "run_times": ["HSE06 relaxation and search for lower states of the perfect supercell, in the DFT code (400 atoms): 36 s on one H200.", "HSE06 relaxation and search for lower states, in the DFT code, 4 runs (400 atoms): 32 to 46 s each on one H100.", "HSE06 relaxations and searches for lower states under strain of the perfect supercell, in the DFT code, 4 runs (400 atoms): 63 to 113 s each on one H200.", "HSE06 relaxations and searches for lower states under strain of the perfect supercell, in the DFT code (400 atoms): 61 s on one H100.", "HSE06 relaxations and searches for lower states under strain, in the DFT code, 3 runs (400 atoms): 210 to 303 s each on one H100.", "DD-r²SCAN relaxation and search for lower states of the perfect supercell, in the DFT code (400 atoms): 45 s on one H100.", "DD-r²SCAN relaxation and search for lower states, in the DFT code, 3 runs (400 atoms): 41 to 78 s each on one H100.", "r²SCAN relaxation and search for lower states of the perfect supercell, in the DFT code (400 atoms): 122 s on 16 vCPUs (AMD EPYC).", "r²SCAN relaxation and search for lower states, in the DFT code, 3 runs (400 atoms): 169 to 466 s each on 16 vCPUs (AMD EPYC 9755)."]}